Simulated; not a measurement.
{"formula": "LaYPt2Ge4", "space_group": "Immm", "property": "plasma frequency and Fermi velocity", "method": {"name": "r²SCAN", "program": "The DFT code and BoltzTraP2 26.3.1", "known_error": "In our tests on 28 metals, its plasma frequencies missed the measured ones by 13% in the median and were mostly too high, most of all in the magnets Fe and FeSn, at 1.7 and 2.6 times the measured."}, "notes": ["BoltzTraP2 interpolated the bands from 793 irreducible k-points. The sums over the Fermi surface are at 300 K, without spin–orbit coupling. The plasma frequency is Drude's, unscreened. All electrons are taken to have one mean free path λ, which isn't calculated. Correlations that make electrons heavier are left out."], "structure": {"cell": {"a": 4.42, "b": 8.747, "c": 16.565}, "sites": [["La", "4g", 0, 0.2432, 0], ["Y", "4i", 0, 0, 0.202], ["Pt", "8l", 0, 0.2465, 0.348], ["Ge", "4i", 0, 0, 0.4262], ["Ge", "4j", 0.5, 0, 0.0757], ["Ge", "8l", 0, 0.3502, 0.2008]], "relaxed_in": "r²SCAN", "starting_structure": "a guess, made by putting other elements into another crystal's structure, and relaxing or resizing it with learned potentials"}, "values": {"plasma_frequency_eV": 3.41, "rms_fermi_velocity_1e5_m_per_s": 5.22, "resistivity_times_mean_free_path_1e-16_ohm_m2": 24.3, "lowest_plasma_frequency_eV": 2.45, "highest_plasma_frequency_eV": 4.14, "resistivity_times_mean_free_path_along_best_axis_1e-16_ohm_m2": 18.1, "resistivity_times_mean_free_path_along_worst_axis_1e-16_ohm_m2": 39.6}, "ground_state": {"method": "r²SCAN", "program": "dft", "energy_above_hull_meV_per_atom": 0, "magnetic_order": "none"}, "notes_on_the_results": {"notes": ["The plasma frequency is 4.14 eV along a, 3.43 along c and 2.45 along b, with a root mean square of 3.41. On their own k-mesh, these sums have 0.33 states per eV and atom at the Fermi level.", "The resistivity times λ is 18.1 × 10⁻¹⁶ Ω m² along a, 23.2 along c and 39.6 along b, with a harmonic mean of 24.3."]}, "run_times": {"this_property": ["r²SCAN single point with band energies, 7 runs (16 atoms, 135 k-points): from 15 s (bands at 60 k-points) to 61 s (bands at 793 k-points) on 16 vCPUs (AMD EPYC), summing to 4.8 min.", "BoltzTraP2, band interpolation and Boltzmann transport, 4 runs (16 atoms, 6 bands): from 4 s (60 irreducible k-points) to 8 s (793 irreducible k-points) on 4 vCPUs (AMD EPYC), summing to 21 s.", "Together these used 78 vCPU-minutes."]}}